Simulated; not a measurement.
{"series": "The 180° wall on (010), with the tetragonal pattern kept and the polar layers in register, moving so that each oxygen stays within its own tetrahedron of cations, in HfO₂, with N in place of O, with a charge of −1, at (0.25, 0.75, 0.25) of the non-polar parent's cell", "what_changes": "the cell's width", "about": "These values are gathered from the members' own records, and the series may have further members that aren't given here. A pair of members is compared in the methods that have both. The methods disagree on it if two put it in opposite orders, each by more than any stated margin, and it's otherwise too close to tell if one is within that margin. Signs are counted likewise. A percentage is null where the mean size is within the margin. Agreement between methods doesn't show that they're right.", "quantities": [{"quantity": "the defect's binding energy to the wall, in eV", "methods_and_checks": ["Plane-wave PAW DFT at 0 K in the DFT code. The structures are r²SCAN+rVV10's, and the other methods are single points on those, scaled to their own lattices. No measured binding energy was found. In cells of 1.5 to 2.25 times the area, those of 54 cases in wurtzites changed on average by 7% of their mean size (one more took another form), three in PbTiO₃ by 27% and nine in HfO₂ by 23%."], "members": [{"member": "one defect to 53 Å²", "note": "At its lowest place the wall is partway through a step. Holding it there costs more for a larger area, so the binding depends on the defects' spacing.", "r²SCAN+rVV10": 0.143, "r²SCAN": 0.11, "PBEsol": 0.181, "LDA": 0.265, "HSE06": 0.171}, {"member": "one defect to 106 Å²", "r²SCAN+rVV10": 0.125, "r²SCAN": 0.129, "PBEsol": 0.139, "LDA": 0.148, "HSE06": 0.156}], "agreement": {"margin": 0.02, "all methods": {"on_each_member's_sign": {"agree": 2, "disagree": 0}, "on_each_pair's_order": {"agree": 0, "disagree": 0, "too_close_to_tell": 1}}, "r²SCAN against r²SCAN+rVV10": {"on_each_member's_sign": {"agree": 2, "disagree": 0}, "on_each_pair's_order": {"agree": 0, "disagree": 0, "too_close_to_tell": 1}, "mean_difference": -0.0145, "mean_absolute_difference_as_percent_of_the_mean_size": 13.8, "mean_absolute_difference_in_changes_between_members_as_percent_of_their_mean_size": null}, "PBEsol against r²SCAN+rVV10": {"on_each_member's_sign": {"agree": 2, "disagree": 0}, "on_each_pair's_order": {"agree": 0, "disagree": 0, "too_close_to_tell": 1}, "mean_difference": 0.026, "mean_absolute_difference_as_percent_of_the_mean_size": 19.4, "mean_absolute_difference_in_changes_between_members_as_percent_of_their_mean_size": null}, "LDA against r²SCAN+rVV10": {"on_each_member's_sign": {"agree": 2, "disagree": 0}, "on_each_pair's_order": {"agree": 0, "disagree": 0, "too_close_to_tell": 1}, "mean_difference": 0.0725, "mean_absolute_difference_as_percent_of_the_mean_size": 54.1, "mean_absolute_difference_in_changes_between_members_as_percent_of_their_mean_size": null}, "HSE06 against r²SCAN+rVV10": {"on_each_member's_sign": {"agree": 2, "disagree": 0}, "on_each_pair's_order": {"agree": 0, "disagree": 0, "too_close_to_tell": 1}, "mean_difference": 0.0295, "mean_absolute_difference_as_percent_of_the_mean_size": 22.0, "mean_absolute_difference_in_changes_between_members_as_percent_of_their_mean_size": null}}}, {"quantity": "the highest climb to pass the defect, in the harder direction, less the clean wall's barrier, in eV", "methods_and_checks": ["Plane-wave PAW DFT at 0 K in the DFT code. The structures are r²SCAN+rVV10's, and the other methods are single points on those, scaled to their own lattices. These barriers are for a periodic cell, and none has been checked against a measurement. In AlN eight defects' effects on one changed by 100% of their mean size, on average, in a cell of twice the area."], "members": [{"member": "one defect to 53 Å²", "note": "At its lowest place the wall is partway through a step. Holding it there costs more for a larger area, so the binding depends on the defects' spacing. Switching carries the defect along, and a wall that leaves it behind wasn't calculated. The LDA's value may leave out a well halfway through the step.", "r²SCAN+rVV10": 0.143, "r²SCAN": 0.111, "PBEsol": 0.182, "LDA": 0.265, "HSE06": 0.173}, {"member": "one defect to 106 Å²", "note": "Switching carries the defect along, and a wall that leaves it behind wasn't calculated. The LDA's value may leave out a well halfway through the step.", "r²SCAN+rVV10": 0.127, "r²SCAN": 0.131, "PBEsol": 0.142, "LDA": 0.151, "HSE06": 0.16}], "agreement": {"margin": 0.02, "all methods": {"on_each_member's_sign": {"agree": 2, "disagree": 0}, "on_each_pair's_order": {"agree": 0, "disagree": 0, "too_close_to_tell": 1}}, "r²SCAN against r²SCAN+rVV10": {"on_each_member's_sign": {"agree": 2, "disagree": 0}, "on_each_pair's_order": {"agree": 0, "disagree": 0, "too_close_to_tell": 1}, "mean_difference": -0.014, "mean_absolute_difference_as_percent_of_the_mean_size": 13.3, "mean_absolute_difference_in_changes_between_members_as_percent_of_their_mean_size": null}, "PBEsol against r²SCAN+rVV10": {"on_each_member's_sign": {"agree": 2, "disagree": 0}, "on_each_pair's_order": {"agree": 0, "disagree": 0, "too_close_to_tell": 1}, "mean_difference": 0.027, "mean_absolute_difference_as_percent_of_the_mean_size": 20.0, "mean_absolute_difference_in_changes_between_members_as_percent_of_their_mean_size": null}, "LDA against r²SCAN+rVV10": {"on_each_member's_sign": {"agree": 2, "disagree": 0}, "on_each_pair's_order": {"agree": 0, "disagree": 0, "too_close_to_tell": 1}, "mean_difference": 0.073, "mean_absolute_difference_as_percent_of_the_mean_size": 54.1, "mean_absolute_difference_in_changes_between_members_as_percent_of_their_mean_size": null}, "HSE06 against r²SCAN+rVV10": {"on_each_member's_sign": {"agree": 2, "disagree": 0}, "on_each_pair's_order": {"agree": 0, "disagree": 0, "too_close_to_tell": 1}, "mean_difference": 0.0315, "mean_absolute_difference_as_percent_of_the_mean_size": 23.3, "mean_absolute_difference_in_changes_between_members_as_percent_of_their_mean_size": null}}}]}